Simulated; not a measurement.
{"material": "P-3m1 Ge₂Sb₂Te₅(0001) on P3₁21 Se(10-10)", "family": "junctions of semiconductors and insulators", "design": {"substrate": "Se", "film": "Ge2Sb2Te5", "fit": 1}, "method": "One abrupt interface between two stoichiometric slabs in vacuum, at 0 K, with the film strained to the substrate. Indices are on the axes of each space group's standard setting. Each crystal was relaxed beforehand in r²SCAN+rVV10 in VASP. The learned potential PET-MAD ranked its faces and endings, and with D3 chose the arrangement, and but for magnetic metals and some other magnets set the film's thinning and inner displacements and each slab's far face, which DFT holds as they are. r²SCAN+rVV10 in our DFT code (PAW, 480 eV, dipole correction) relaxed up to 6 Å on each side of the interface, and the same atoms of each slab alone, for up to three pairs of endings. The values are those of the pair with the highest work of separation less the cost of its two cuts, which is the potential's less what the bare slabs gain in DFT. Band edges are those of the unstrained bulk crystals in HSE06, plus any spin–orbit shift from r²SCAN in VASP, lined up by the atoms' potentials in each slab's middle, and followed to the interface along any field there.", "check_against_measurements": {"summary": "The valence offsets were compared with published measurements on 103 pairs, whatever face was measured, and the conduction offsets on 40, many of them derived from measured gaps. They were 0.91 and 0.93 eV off (root mean square). Half of the valence offsets were within 0.38 eV, but 19 missed by over 1 eV, and the worst by 3.9 eV. Sorted afterwards, those with a face that is said to be made neutral by a partly filled plane, or with a warning of a field, did no better than predicting no change, and those with a gap of over 6 eV were about 1.2 eV off. The work and the dipole are unchecked. About a fifth of the library was added after this comparison: most of its magnets, ordered alloys and semimetals, every crystal of over 24 atoms, and those with Pr, Nd or a noble gas.", "properties": {"valence offset": {"bar": "missed, with a mean error in a change of 0.92 eV, against a bar of 0.35 and 1.76 for predicting no change", "least_change_taken_as_resolved": "0.95 eV"}, "conduction offset": {"bar": "missed, with a mean error in a change of 0.70 eV, against a bar of 0.35 and 1.42 for predicting no change", "least_change_taken_as_resolved": "0.95 eV"}}}, "warnings": ["Spin–orbit coupling may close or invert Ge₂Sb₂Te₅'s gap, which these edges don't allow for, so they may be out by a few tenths of an eV.", "Ge₂Sb₂Te₅ is a small ordered cell, which stands for a crystal whose mixed atoms are usually disordered. Its gap and band edges may differ from a random one's by a few tenths of an eV.", "Nothing tests how far the two crystals would react in time, or whether this interface could be grown. Other faces, endings or oxygen contents can give very different values."], "substrate": {"formula": "Se", "space_group": "P3_121", "lattice_lengths_A": [4.312, 4.312, 5.031], "face": "(10-10)", "cells_in_the_ending": 1, "outer_planes_before_relaxing": "Se, Se at 0.9 Å, Se at 1.7 Å", "hse06_gap_eV": 1.57, "r2scan_rvv10_gap_without_spin_orbit_coupling_eV": 1.09, "spin_orbit_coupling_included": true, "bare_ionisation_energy_eV": 5.42, "bare_electron_affinity_eV": 3.85}, "film": {"formula": "Ge2Sb2Te5", "space_group": "P-3m1", "lattice_lengths_A": [4.243, 4.243, 17.33], "face": "(0001)", "cells_in_the_ending": 1, "outer_planes_before_relaxing": "Te, Sb at 1.7 Å", "on_the_relaxed_bare_face": "each element's outermost atom lies at a depth of 0.0 Å for Te, 1.7 Å for Sb and 5.3 Å for Ge", "note": "The lattice lengths are the unstrained crystal's, and the bare levels the strained film's.", "hse06_gap_eV": 0.33, "r2scan_rvv10_gap_without_spin_orbit_coupling_eV": 0.37, "spin_orbit_coupling_included": true, "bare_ionisation_energy_eV": 4.78, "bare_electron_affinity_eV": 4.44}, "fit": "4 cells of Ge₂Sb₂Te₅(0001) on 3 of Se(10-10), with [11-20] along [1-210], in 65.1 Å² and 126 atoms; the film is strained by +2.7% and +1.6% in the plane and −2.0% along its normal", "values": {"valence_offset_eV": 0.57, "conduction_offset_eV": -0.67, "work_of_separation_J_per_m2": 0.24, "shortest_distance_across_A": 3.44, "interface_dipole_eV": -0.08, "alignment": "straddling (type I), with the lower conduction edge in Ge₂Sb₂Te₅ and the higher valence edge in Ge₂Sb₂Te₅"}, "standard_errors": {}, "definitions": {"valence_offset_eV": "The film's valence edge less the substrate's.", "conduction_offset_eV": "The film's conduction edge less the substrate's.", "work_of_separation_J_per_m2": "The energy to part the interface into two relaxed slabs, with the film still strained.", "shortest_distance_across_A": "The shortest distance between an atom of the substrate and one of the film.", "interface_dipole_eV": "How far joining raises the film's levels against the substrate's, from where a common vacuum level puts them."}, "search": ["the learned potential PET-MAD, with D3's dispersion, relaxed 32 placings, and has a work of separation of 0.24 J/m² for this one", "Se ends, before relaxing and in one cell of its face, in Se, Se at 0.9 Å, Se at 1.7 Å", "Ge₂Sb₂Te₅ ends, before relaxing and in one cell of its face, in Te, Sb at 1.7 Å"], "other_endings": [], "bonding": "shortest distance across 3.44 Å (Te–Se, the film's atom first); contacts within 1.17 times their covalent radii and 0.7 Å of both atoms' shortest: none", "structure": {"cell_A": [[4.312, 0.0, 0.0], [0.0, 15.094, 0.0], [0.0, 0.0, 69.12]], "symbols": "Se Se Se Se Se Se Se Se Se Se Se Se Se Se Se Se Se Se Se Se Se Se Se Se Se Se Se Se Se Se Se Se Se Se Se Se Se Se Se Se Se Se Se Se Se Se Se Se Se Se Se Se Se Se Te Sb Te Ge Te Ge Te Sb Te Te Sb Te Ge Te Ge Te Sb Te Te Sb Te Ge Te Ge Te Sb Te Te Sb Te Ge Te Ge Te Sb Te Te Sb Te Ge Te Ge Te Sb Te Te Sb Te Ge Te Ge Te Sb Te Te Sb Te Ge Te Ge Te Sb Te Te Sb Te Ge Te Ge Te Sb Te", "substrate_atoms": 54, "positions_from_the_learned_potential_A": [[2.6, 14.99, 7.23], [1.18, 1.6, 8.01], [2.62, 3.26, 8.93], [0.46, 15.08, 11.11], [3.33, 1.68, 11.96], [0.49, 3.35, 12.81], [2.65, 0.0, 14.84], [1.17, 1.68, 15.69], [2.65, 3.35, 16.54], [0.49, 0.0, 18.58], [3.33, 1.68, 19.43], [0.49, 3.35, 20.28], [2.65, 0.0, 22.31], [1.21, 1.7, 23.15], [2.67, 3.37, 24.0], [0.37, 0.11, 26.04], [3.2, 1.71, 26.95], [0.27, 3.33, 27.97], [2.6, 4.93, 7.23], [1.18, 6.63, 8.01], [2.62, 8.29, 8.93], [0.46, 5.02, 11.11], [3.33, 6.71, 11.96], [0.49, 8.39, 12.81], [2.65, 5.03, 14.84], [1.17, 6.71, 15.69], [2.65, 8.39, 16.54], [0.49, 5.03, 18.58], [3.33, 6.71, 19.43], [0.49, 8.39, 20.28], [2.65, 5.03, 22.31], [1.21, 6.71, 23.22], [2.65, 8.4, 24.02], [0.62, 5.03, 26.34], [3.56, 6.79, 27.16], [0.74, 8.5, 27.83], [2.6, 9.96, 7.23], [1.18, 11.66, 8.01], [2.62, 13.32, 8.93], [0.46, 10.05, 11.11], [3.33, 11.74, 11.96], [0.49, 13.42, 12.81], [2.65, 10.06, 14.84], [1.17, 11.74, 15.69], [2.65, 13.42, 16.54], [0.49, 10.06, 18.58], [3.33, 11.74, 19.43], [0.49, 13.42, 20.28], [2.65, 10.06, 22.31], [1.18, 11.74, 23.16], [2.61, 13.42, 24.01], [0.59, 10.18, 26.17], [3.47, 11.81, 27.15], [0.53, 13.6, 27.81], [3.3, 11.28, 61.89], [1.07, 9.93, 60.22], [1.14, 12.52, 58.25], [3.19, 11.11, 56.6], [1.14, 10.0, 54.9], [1.04, 12.37, 53.21], [3.29, 11.24, 51.57], [1.07, 9.89, 49.58], [1.12, 12.48, 47.92], [3.28, 11.24, 44.9], [1.06, 9.9, 43.24], [1.13, 12.5, 41.25], [3.19, 11.11, 39.62], [1.14, 10.0, 37.92], [1.04, 12.37, 36.23], [3.27, 11.25, 34.6], [1.08, 9.87, 32.64], [1.15, 12.4, 30.95], [1.14, 15.05, 61.89], [3.23, 13.7, 60.22], [3.29, 1.2, 58.25], [1.03, 14.89, 56.6], [3.3, 13.77, 54.9], [3.19, 1.05, 53.21], [1.13, 15.01, 51.57], [3.23, 13.66, 49.58], [3.28, 1.16, 47.92], [1.12, 15.01, 44.9], [3.21, 13.68, 43.24], [3.29, 1.18, 41.25], [1.03, 14.89, 39.62], [3.3, 13.77, 37.92], [3.19, 1.05, 36.23], [1.14, 15.02, 34.56], [3.25, 13.65, 32.58], [3.29, 1.16, 30.9], [3.3, 3.73, 61.89], [1.07, 2.38, 60.22], [1.14, 4.97, 58.25], [3.19, 3.57, 56.6], [1.14, 2.45, 54.9], [1.04, 4.83, 53.21], [3.29, 3.69, 51.57], [1.07, 2.34, 49.58], [1.12, 4.93, 47.92], [3.28, 3.69, 44.9], [1.06, 2.36, 43.24], [1.13, 4.95, 41.25], [3.19, 3.57, 39.62], [1.14, 2.45, 37.92], [1.04, 4.83, 36.23], [3.3, 3.7, 34.57], [1.09, 2.35, 32.57], [1.16, 4.99, 30.92], [1.14, 7.5, 61.89], [3.23, 6.15, 60.22], [3.29, 8.74, 58.25], [1.03, 7.34, 56.6], [3.3, 6.23, 54.9], [3.19, 8.6, 53.21], [1.13, 7.46, 51.57], [3.23, 6.11, 49.58], [3.28, 8.7, 47.92], [1.12, 7.46, 44.9], [3.21, 6.13, 43.24], [3.29, 8.72, 41.25], [1.03, 7.34, 39.62], [3.3, 6.23, 37.92], [3.19, 8.6, 36.23], [1.14, 7.45, 34.61], [3.24, 6.13, 32.6], [3.23, 8.72, 30.97]], "relaxed_positions_A": [[2.6, 14.99, 7.23], [1.18, 1.6, 8.01], [2.62, 3.26, 8.93], [0.46, 15.08, 11.11], [3.33, 1.68, 11.96], [0.49, 3.35, 12.81], [2.65, 0.0, 14.84], [1.17, 1.68, 15.69], [2.65, 3.35, 16.54], [0.49, 0.0, 18.58], [3.33, 1.68, 19.43], [0.49, 3.35, 20.28], [2.65, 0.0, 22.31], [1.2, 1.7, 23.15], [2.67, 3.37, 24.01], [0.39, 0.1, 26.01], [3.21, 1.72, 26.9], [0.3, 3.34, 27.94], [2.6, 4.93, 7.23], [1.18, 6.63, 8.01], [2.62, 8.29, 8.93], [0.46, 5.02, 11.11], [3.33, 6.71, 11.96], [0.49, 8.39, 12.81], [2.65, 5.03, 14.84], [1.17, 6.71, 15.69], [2.65, 8.39, 16.54], [0.49, 5.03, 18.58], [3.33, 6.71, 19.43], [0.49, 8.39, 20.28], [2.65, 5.03, 22.31], [1.19, 6.71, 23.22], [2.66, 8.4, 24.03], [0.59, 5.02, 26.27], [3.52, 6.79, 27.09], [0.71, 8.5, 27.8], [2.6, 9.96, 7.23], [1.18, 11.66, 8.01], [2.62, 13.32, 8.93], [0.46, 10.05, 11.11], [3.33, 11.74, 11.96], [0.49, 13.42, 12.81], [2.65, 10.06, 14.84], [1.17, 11.74, 15.69], [2.65, 13.42, 16.54], [0.49, 10.06, 18.58], [3.33, 11.74, 19.43], [0.49, 13.42, 20.28], [2.65, 10.06, 22.31], [1.17, 11.74, 23.15], [2.62, 13.42, 24.03], [0.58, 10.16, 26.12], [3.44, 11.82, 27.07], [0.52, 13.6, 27.78], [3.28, 11.27, 61.91], [1.05, 9.92, 60.24], [1.12, 12.51, 58.27], [3.17, 11.11, 56.62], [1.12, 9.99, 54.92], [1.02, 12.37, 53.23], [3.27, 11.23, 51.59], [1.05, 9.88, 49.6], [1.1, 12.47, 47.94], [3.26, 11.23, 44.92], [1.04, 9.9, 43.26], [1.11, 12.49, 41.27], [3.17, 11.11, 39.64], [1.12, 9.99, 37.94], [1.02, 12.37, 36.25], [3.27, 11.25, 34.58], [1.07, 9.87, 32.64], [1.16, 12.41, 30.94], [1.12, 15.04, 61.91], [3.21, 13.69, 60.24], [3.27, 1.19, 58.27], [1.01, 14.88, 56.62], [3.28, 13.77, 54.92], [3.18, 1.05, 53.23], [1.11, 15.01, 51.59], [3.21, 13.65, 49.6], [3.26, 1.15, 47.94], [1.1, 15.0, 44.92], [3.19, 13.67, 43.26], [3.27, 1.17, 41.27], [1.01, 14.88, 39.64], [3.28, 13.77, 37.94], [3.18, 1.05, 36.25], [1.14, 15.02, 34.54], [3.24, 13.66, 32.59], [3.31, 1.15, 30.89], [3.28, 3.72, 61.91], [1.05, 2.37, 60.24], [1.12, 4.96, 58.27], [3.17, 3.56, 56.62], [1.12, 2.45, 54.92], [1.02, 4.82, 53.23], [3.27, 3.69, 51.59], [1.05, 2.33, 49.6], [1.1, 4.92, 47.94], [3.26, 3.68, 44.92], [1.04, 2.35, 43.26], [1.11, 4.94, 41.27], [3.17, 3.56, 39.64], [1.12, 2.45, 37.94], [1.02, 4.82, 36.25], [3.3, 3.69, 34.56], [1.08, 2.35, 32.57], [1.16, 4.99, 30.91], [1.12, 7.5, 61.91], [3.21, 6.15, 60.24], [3.27, 8.74, 58.27], [1.01, 7.34, 56.62], [3.28, 6.22, 54.92], [3.18, 8.59, 53.23], [1.11, 7.46, 51.59], [3.21, 6.11, 49.6], [3.26, 8.7, 47.94], [1.1, 7.46, 44.92], [3.19, 6.12, 43.26], [3.27, 8.72, 41.27], [1.01, 7.34, 39.64], [3.28, 6.22, 37.94], [3.18, 8.59, 36.25], [1.15, 7.45, 34.6], [3.23, 6.14, 32.6], [3.24, 8.71, 30.96]], "largest_force_eV_per_A": 0.047}, "run_times": ["structure search with the learned potential PET-MAD and D3 (126 atoms): 224 s on 16 vCPUs (AMD EPYC).", "r²SCAN+rVV10 potentials and edges of a bulk crystal in our DFT code, 2 runs (3 to 9 atoms): 9 to 14 s each on 16 vCPUs (AMD EPYC, Intel Xeon).", "HSE06 band edges of a bulk crystal in our DFT code, 2 runs (3 to 9 atoms): 12 to 17 s each on 16 vCPUs (AMD EPYC).", "r²SCAN+rVV10 relaxation of a slab in our DFT code, 3 runs (54 to 126 atoms): 64 to 590 s each on 16 vCPUs (AMD EPYC).", "r²SCAN+rVV10 single point of a slab in our DFT code, 3 runs (54 to 126 atoms): 32 to 267 s each on 16 vCPUs (AMD EPYC)."]}